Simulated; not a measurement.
{"property": "how strain changes a point defect's energies", "host": "monoclinic ZrO2", "formula": "ZrO2", "defect": "Sc on a site of Zr paired with Ta on a site of Zr", "symbol": "Sc_Zr–Ta_Zr", "method": "Plane-wave PAW DFT, in a supercell of 144 sites with one k-point away from Γ, Gaussian smearing of 0.01 eV and no symmetry, at 0 K and without vibrations, dispersion or spin–orbit coupling. Each charge starts from its own lowest site, structure and spin, which a search of many sites, rebonded shapes and random moves had found in r²SCAN and HSE06, without strain and with an older build. HSE06 relaxed the atoms to 0.005 eV/Å without strain, and to 0.01 at each strain of the series. DD-r²SCAN, r²SCAN and HSEsol each moved the atoms again, without strain. Each method has its own lattice and elastic constants, and its cutoff's middle is 510 eV in HSE06, 570 eV in DD-r²SCAN, 570 eV in r²SCAN and 570 eV in HSEsol. DD-r²SCAN is a dielectric-dependent global hybrid on r²SCAN, whose 20.6% of exact exchange is the inverse of r²SCAN's optical permittivity. Each relaxed cell was searched for lower electronic states, with an open shell's net spin held. A strained one starts from the unstrained structure and magnetic order, so another form may come lower under strain. Dipoles come from the stress less the perfect supercell's, averaged over the defect's own symmetry. Charged formation energies have Kumagai and Oba's correction, with r²SCAN's static permittivity and its slope in the strain. Their dipoles take the band edge's own slope, in place of the program's estimated offset.", "known_error": "Against measurements, and as a share of their mean size, HSE06 missed the volumes of 12 dopants in Si, Ge, GaAs and diamond by 20% on average, the pressure shifts of 16 levels in Si, Ge, GaAs and InP by 19%, and the traceless dipoles of 6 defects in Si and diamond by 26%, with every clear sign right. Most of those levels' shifts are largely the band's own. No other host was checked, and so no oxide or nitride.", "definitions": "Strain and stress are positive in tension. The conventional cell's a lies along x and its b in the plane of x and y, and tensors are listed as xx, yy, zz, yz, xz and xy. The elastic dipole is minus the formation energy's slope in the strain, with the atoms' chemical potentials fixed. The relaxation volume is that energy's slope in the pressure, where 1 Å³ is 6.24 meV/GPa. It's the crystal's change of volume at a fixed number of sites. An atom's listed neighbours are only its nearest, and may leave out bonds that are over about a tenth longer. A charged defect's values depend on where its electrons go, and have the Fermi level tied to the valence band's top unless they name the conduction band. Where a strain splits either edge, dipoles and slopes take its mean, while the series takes the highest valence state and the lowest conduction one. Under biaxial strain the crystal is a film on the named plane with a free face, and under uniaxial stress a bar along the named direction with free sides, both by linear elasticity. The values hold only for the printed form and its copies under the host's symmetry. Any form on an unlike site or along an unlike bond wasn't strained, though it can lie close in energy and have slopes of the other sign.", "notes": ["By the search it can also take the charge +2, at which it wasn't strained.", "All the methods share a supercell and k-point that needn't have the host's symmetry. Where an unpaired electron has nearly equal orbitals to choose from, that can pick one or turn the dipole.", "r²SCAN has no value for the charge +1, since its spin was shared out differently."], "host_crystal": {"space_group": "P2_1/c", "a_b_c_Å": {"HSE06": [5.15, 5.197, 5.323], "DD-r²SCAN": [5.135, 5.199, 5.305], "r²SCAN": [5.153, 5.225, 5.33], "HSEsol": [5.11, 5.179, 5.268]}, "β_in_HSE06_degrees": 99.6, "volume_per_atom_Å3": {"HSE06": 11.71, "DD-r²SCAN": 11.65, "r²SCAN": 11.8, "HSEsol": 11.46}, "bulk_modulus_GPa": {"HSE06": 203, "DD-r²SCAN": 185, "r²SCAN": 176, "HSEsol": 183}, "elastic_constants_in_HSE06_GPa": {"C11": 344, "C12": 177, "C13": 107, "C15": 45, "C22": 393, "C23": 170, "C25": -6, "C33": 293, "C35": 1, "C44": 87, "C46": -10, "C55": 92, "C66": 130}, "band_gap_eV": {"HSE06": 5.3, "DD-r²SCAN": 6.02, "r²SCAN": 4.15, "HSEsol": 5.23}, "gap_under_pressure_meV_per_GPa": {"HSE06": -3.6, "DD-r²SCAN": 1.9, "r²SCAN": 0.8, "HSEsol": 6.7}, "dipole_to_add_per_unit_charge_for_the_conduction_band_in_HSE06_eV": [0.1, 3.7, -3.5, 0.0, -2.1, 0.0]}, "states": [{"charge": 1, "net_spin_μB": 1, "structure_in_HSE06": {"point_group_within_0.04_Å": "1", "in_words": "One Sc has 7 O at 2.05 to 2.27 Å, and lies on a site of Zr, which in the perfect crystal has 7 neighbours at a mean 2.15 Å. One Ta has 7 O at 1.95 to 2.21 Å, and lies on a site of Zr, which in the perfect crystal has 7 neighbours at a mean 2.15 Å. The largest moments, in μB, are 0.78 on O.", "nearest_atoms_Å": ["Ta 0.83 0.25 1.52", "Sc -0.84 -0.25 -1.52", "O 2.02 1.64 0.85", "O 2.46 -0.84 1.81", "O 0.26 -1.20 0.21", "O -2.14 -1.64 -0.76", "O -0.68 1.31 2.46", "O 1.56 0.88 3.36", "O 0.65 -1.35 -2.50", "O -0.23 1.24 -0.04", "O -2.59 0.94 -1.80", "O -1.72 -0.89 -3.41", "O -0.23 -1.25 2.74", "O 0.15 1.36 -2.71"]}, "Bader_charges_and_volumes_in_HSE06": "Sc +2.17 e and 8.2 Å³; Ta +3.11 e and 9.0 Å³; the perfect host's O -1.36 e and 12.7 Å³; the perfect host's Zr +2.73 e and 9.8 Å³", "elastic_dipole_eV": {"HSE06": [-7.0, -6.3, -4.4, 1.1, 0.0, -2.9], "DD-r²SCAN": [-8.3, -6.9, -5.9, 1.2, -0.1, -3.3], "HSEsol": [-8.2, -7.0, -6.3, 1.1, 0.0, -2.9]}, "relaxation_volume_Å3": {"HSE06": -4.5, "DD-r²SCAN": -6.0, "HSEsol": -6.2}, "relaxation_volume_with_the_Fermi_level_at_the_conduction_band_Å3": {"HSE06": -5.1, "DD-r²SCAN": -5.7, "HSEsol": -5.2}, "slopes_of_the_formation_energy": {"meV_per_%_of_biaxial_strain": {"(0 0 1)": {"HSE06": 91, "DD-r²SCAN": 92, "HSEsol": 91}}, "meV_per_%_of_strain_under_uniaxial_stress": {"[1 0 0]": {"HSE06": 39, "DD-r²SCAN": 51, "HSEsol": 49}}}}, {"charge": 0, "net_spin_μB": 0, "structure_in_HSE06": {"point_group_within_0.1_Å": "1", "in_words": "One Ta has 7 O at 1.94 to 2.24 Å, and lies on a site of Zr, which in the perfect crystal has 7 neighbours at a mean 2.15 Å. One Sc has 7 O at 2.05 to 2.39 Å, and lies on a site of Zr, which in the perfect crystal has 7 neighbours at a mean 2.15 Å.", "nearest_atoms_Å": ["Ta -0.21 -1.07 1.32", "Sc 0.21 1.07 -1.32", "O -1.38 0.29 2.04", "O -1.83 -2.21 1.06", "O -0.92 -0.48 -0.47", "O 1.33 -0.08 0.45", "O -1.50 2.16 -1.60", "O 0.42 -2.52 2.67", "O -0.55 0.34 -3.16", "O 0.93 2.52 0.14", "O 1.82 -0.07 -2.26", "O 0.88 -0.09 2.96", "O 0.86 -2.63 0.13", "O 1.36 2.62 -2.51"]}, "Bader_charges_and_volumes_in_HSE06": "Ta +3.10 e and 9.0 Å³; Sc +2.19 e and 8.3 Å³", "elastic_dipole_eV": {"HSE06": [-6.1, -7.2, -4.6, 0.3, -0.4, 0.9], "DD-r²SCAN": [-6.4, -8.2, -4.6, 0.3, -0.6, 1.0], "r²SCAN": [-6.2, -7.9, -4.4, 0.3, -0.6, 0.9], "HSEsol": [-6.1, -7.8, -4.5, 0.2, -0.7, 0.9]}, "relaxation_volume_Å3": {"HSE06": -4.3, "DD-r²SCAN": -4.5, "r²SCAN": -4.6, "HSEsol": -4.4}, "slopes_of_the_formation_energy": {"meV_per_%_of_biaxial_strain": {"(0 0 1)": {"HSE06": 88, "DD-r²SCAN": 97, "r²SCAN": 94, "HSEsol": 93}}, "meV_per_%_of_strain_under_uniaxial_stress": {"[1 0 0]": {"HSE06": 24, "DD-r²SCAN": 24, "r²SCAN": 23, "HSEsol": 23}}}}, {"charge": -1, "net_spin_μB": 1, "structure_in_HSE06": {"point_group_within_0.04_Å": "1", "in_words": "One Sc has 7 O at 2.06 to 2.35 Å, and lies on a site of Zr, which in the perfect crystal has 7 neighbours at a mean 2.15 Å. One Ta has 7 O at 2.02 to 2.23 Å, and lies on a site of Zr, which in the perfect crystal has 7 neighbours at a mean 2.15 Å. The largest moments, in μB, are 0.66 on Ta.", "nearest_atoms_Å": ["Sc 1.23 -0.23 1.06", "Ta -1.22 0.23 -1.06", "O -0.03 1.65 -1.84", "O 0.44 -0.92 -0.83", "O -0.54 0.84 0.75", "O 0.06 -1.73 1.84", "O -1.83 -1.26 -2.50", "O -2.83 1.31 -0.11", "O 1.92 1.25 2.52", "O 2.82 -1.35 0.10", "O -2.31 -1.32 0.12", "O -2.32 1.24 -2.72", "O 2.37 1.34 -0.13", "O 2.41 -1.31 2.77"]}, "Bader_charges_and_volumes_in_HSE06": "Sc +2.18 e and 8.4 Å³; Ta +2.70 e and 10.4 Å³", "elastic_dipole_eV": {"HSE06": [-1.2, -5.7, -5.2, -0.1, -1.8, -1.3], "DD-r²SCAN": [-0.6, -6.4, -3.4, -0.2, -2.1, -1.3], "r²SCAN": [-1.5, -6.8, -4.0, -0.1, -2.2, -1.4], "HSEsol": [-0.2, -6.7, -2.7, -0.2, -2.5, -1.1]}, "relaxation_volume_Å3": {"HSE06": -2.6, "DD-r²SCAN": -1.4, "r²SCAN": -2.2, "HSEsol": -0.7}, "relaxation_volume_with_the_Fermi_level_at_the_conduction_band_Å3": {"HSE06": -2.1, "DD-r²SCAN": -1.7, "r²SCAN": -2.3, "HSEsol": -1.8}, "slopes_of_the_formation_energy": {"meV_per_%_of_biaxial_strain": {"(0 0 1)": {"HSE06": 12, "DD-r²SCAN": 27, "r²SCAN": 34, "HSEsol": 34}}, "meV_per_%_of_strain_under_uniaxial_stress": {"[1 0 0]": {"HSE06": -26, "DD-r²SCAN": -35, "r²SCAN": -29, "HSEsol": -42}}}}], "levels": [{"transition": "(+1/0)", "notes": ["These charges' lowest forms are different centres, on unlike sites, along unlike axes or with their parts exchanged. So this level and its shifts hold only if the defect can move from one to the other."], "above_the_valence_band_eV": {"HSE06": 0.41, "DD-r²SCAN": 0.84, "HSEsol": 0.36}, "growth_of_its_distance_from_the_valence_band_meV_per_GPa": {"HSE06": 1, "DD-r²SCAN": 9, "HSEsol": 12}, "growth_of_its_distance_from_the_conduction_band_meV_per_GPa": {"HSE06": -5, "DD-r²SCAN": -7, "HSEsol": -5}}, {"transition": "(0/-1)", "notes": ["These charges' lowest forms are different centres, on unlike sites, along unlike axes or with their parts exchanged. So this level and its shifts hold only if the defect can move from one to the other."], "above_the_valence_band_eV": {"HSE06": 4.82, "DD-r²SCAN": 5.19, "r²SCAN": 4.06, "HSEsol": 4.86}, "growth_of_its_distance_from_the_valence_band_meV_per_GPa": {"HSE06": 11, "DD-r²SCAN": 19, "r²SCAN": 15, "HSEsol": 23}, "growth_of_its_distance_from_the_conduction_band_meV_per_GPa": {"HSE06": -14, "DD-r²SCAN": -18, "r²SCAN": -15, "HSEsol": -16}}], "agreement_of_the_methods": "Each of the defect's volumes and slopes has 3 to 4 methods. Of the 15 that aren't close to zero, they agree on every sign, and their range is a median 25% of the largest size. They agree on the order of the charges' volumes.", "series_in_HSE06": {"hydrostatic_pressure": {"volume_change_%": [-1.5, 0.0, 1.5], "pressure_GPa": [2.91, 0.0, -3.05], "band_gap_eV": [5.294, 5.296, 5.311], "charge_+1": {"change_in_formation_energy_meV": [-94, 0, 75], "the_same_at_the_conduction_band_meV": [-96, 0, 90], "mean_distance_from_Sc_to_its_7_nearest_O_Å": [2.151, 2.163, 2.176], "mean_distance_from_Ta_to_its_6_nearest_O_Å": [2.036, 2.04, 2.044]}, "charge_0": {"change_in_formation_energy_meV": [-81, 0, 81], "mean_distance_from_Ta_to_its_5_nearest_O_Å": [2.008, 2.009, 2.01], "mean_distance_from_Sc_to_its_6_nearest_O_Å": [2.141, 2.15, 2.161]}, "charge_-1": {"change_in_formation_energy_meV": [-38, 0, 58], "mean_distance_from_Sc_to_its_6_nearest_O_Å": [2.148, 2.158, 2.169], "mean_distance_from_Ta_to_its_7_nearest_O_Å": [2.112, 2.122, 2.131]}, "(+1/0)_between_different_centres_above_the_valence_band_eV": [0.424, 0.41, 0.416], "(0/-1)_between_different_centres_above_the_valence_band_eV": [4.859, 4.816, 4.792]}, "biaxial_strain_on_(0 0 1)": {"strain_%": [-2.0, -1.0, 0.0, 1.0, 2.0], "stress_GPa": [-8.19, -4.09, 0.0, 3.97, 7.74], "volume_change_per_unit_strain": 1.05, "band_gap_eV": [5.553, 5.396, 5.296, 5.226, 5.17], "rise_of_the_valence_top_beyond_its_mean_slope_meV": [-42, -12, 0, -10, -36], "charge_+1": {"change_in_formation_energy_meV": [-222, -104, 0, 80, 138], "the_same_at_the_conduction_band_meV": [35, -4, 0, 10, 12], "mean_distance_from_Sc_to_its_7_nearest_O_Å": [2.15, 2.156, 2.163, 2.171, 2.179], "mean_distance_from_Ta_to_its_6_nearest_O_Å": [2.03, 2.035, 2.04, 2.045, 2.048]}, "charge_0": {"change_in_formation_energy_meV": [-190, -93, 0, 83, 154], "mean_distance_from_Ta_to_its_5_nearest_O_Å": [1.992, 2.001, 2.009, 2.017, 2.023], "mean_distance_from_Sc_to_its_6_nearest_O_Å": [2.124, 2.137, 2.15, 2.164, 2.177]}, "charge_-1": {"change_in_formation_energy_meV": [-13, -10, 0, 14, 29], "mean_distance_from_Sc_to_its_6_nearest_O_Å": [2.133, 2.146, 2.158, 2.171, 2.185], "mean_distance_from_Ta_to_its_7_nearest_O_Å": [2.107, 2.113, 2.122, 2.13, 2.138]}, "(+1/0)_between_different_centres_above_the_valence_band_eV": [0.442, 0.421, 0.41, 0.413, 0.426], "(0/-1)_between_different_centres_above_the_valence_band_eV": [4.993, 4.898, 4.816, 4.746, 4.691]}, "uniaxial_stress_along_[1 0 0]": {"strain_%": [-1.0, 0.0, 1.0], "stress_GPa": [-2.3, 0.0, 2.43], "volume_change_per_unit_strain": 0.47, "band_gap_eV": [5.296, 5.296, 5.285], "charge_+1": {"change_in_formation_energy_meV": [-40, 0, 35], "the_same_at_the_conduction_band_meV": [-40, 0, 24], "mean_distance_from_Sc_to_its_7_nearest_O_Å": [2.161, 2.163, 2.166], "mean_distance_from_Ta_to_its_6_nearest_O_Å": [2.04, 2.04, 2.041]}, "charge_0": {"change_in_formation_energy_meV": [-23, 0, 25], "mean_distance_from_Ta_to_its_5_nearest_O_Å": [2.008, 2.009, 2.011], "mean_distance_from_Sc_to_its_6_nearest_O_Å": [2.148, 2.15, 2.154]}, "charge_-1": {"change_in_formation_energy_meV": [26, 0, -26], "mean_distance_from_Sc_to_its_6_nearest_O_Å": [2.156, 2.158, 2.161], "mean_distance_from_Ta_to_its_7_nearest_O_Å": [2.119, 2.122, 2.125]}, "(+1/0)_between_different_centres_above_the_valence_band_eV": [0.428, 0.41, 0.4], "(0/-1)_between_different_centres_above_the_valence_band_eV": [4.865, 4.816, 4.765]}}, "run_times": ["HSE06 relaxation and search for lower states of the perfect supercell, in the DFT code (144 atoms): 37 s on one H200.", "HSE06 relaxation and search for lower states, in the DFT code, 3 runs (144 atoms): 35 to 50 s each on one H100.", "HSE06 relaxations and searches for lower states under strain of the perfect supercell, in the DFT code, 2 runs (144 atoms): 54 to 107 s each on one H100.", "HSE06 relaxations and searches for lower states under strain of the perfect supercell, in the DFT code (144 atoms): 51 s on one H200.", "HSE06 relaxations and searches for lower states under strain, in the DFT code, 3 runs (144 atoms): 248 to 324 s each on one H100.", "DD-r²SCAN relaxation and search for lower states of the perfect supercell, in the DFT code (144 atoms): 49 s on one H200.", "DD-r²SCAN relaxation and search for lower states, in the DFT code, 3 runs (144 atoms): 50 to 66 s each on one H100.", "r²SCAN relaxation and search for lower states of the perfect supercell, in the DFT code (144 atoms): 147 s on 8 vCPUs (AMD EPYC).", "r²SCAN relaxation and search for lower states, in the DFT code, 3 runs (144 atoms): 265 to 666 s each on 8 vCPUs (AMD EPYC 9755).", "HSEsol relaxation and search for lower states of the perfect supercell, in the DFT code (144 atoms): 46 s on one H200.", "HSEsol relaxation and search for lower states, in the DFT code, 3 runs (144 atoms): 52 to 58 s each on one H100."]}